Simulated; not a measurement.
{"material": "P6₃/mcm Ti₅Si₃(10-10) on Pnma SnSe(100)", "family": "metals on semiconductors and insulators", "design": {"substrate": "SnSe", "film": "Ti5Si3", "fit": 1}, "method": "One abrupt interface between two stoichiometric slabs in vacuum, at 0 K, with the film strained to the substrate. Indices are on the axes of each space group's standard setting. Each crystal was relaxed beforehand in r²SCAN+rVV10 in VASP. The learned potential PET-MAD ranked its faces and endings, and with D3 chose the arrangement, and but for magnetic metals and some other magnets set the film's thinning and inner displacements and each slab's far face, which DFT holds as they are. r²SCAN+rVV10 in our DFT code (PAW, 480 eV, dipole correction) relaxed up to 6 Å on each side of the interface, and the same atoms of each slab alone, for up to three pairs of endings. The values are those of the pair with the highest work of separation less the cost of its two cuts, which is the potential's less what the bare slabs gain in DFT. Band edges are those of the unstrained bulk crystals in HSE06, plus any spin–orbit shift from r²SCAN in VASP, lined up by the atoms' potentials in each slab's middle, and followed to the interface along any field there.", "check_against_measurements": {"summary": "The barriers were compared with published measurements on 249 pairs, whatever face was measured and with a pair's two barriers related by its measured gap, and were 0.45 eV off for electrons and 0.53 for holes (root mean square), with the largest misses on wide gaps. Their differences between two substrates under one metal beat predicting none, though for electrons only narrowly without the gaps of over 5 eV, but those between two metals on one substrate didn't: they were 0.44 eV off against 0.38, though 70% of those measured at 0.2 eV or more had the right sign. The works were compared with those of 62 pairs, mostly from liquid drops on ceramics or glass and then raised by 28% (the median by which the solid metals' calculated surface energies exceed their liquids' measured surface tensions), and were 0.76 J/m² too high on average, most of all on nitrides, SiC and diamond, and their differences were worse than predicting none (1.04 against 0.54 J/m²). The dipole is unchecked. Where two metals' barriers were calculated to differ by 0.65 eV or more, the measured difference was typically a third of that, so a ranking of metals is the calculation's, and may not hold in real contacts. The 25 electron barriers that were calculated at 0.6 eV or less, with 1.5 eV or more for holes, were 0.5 eV too low on average. About a fifth of the library was added after this comparison: most of its magnets, ordered alloys and semimetals, every crystal of over 24 atoms, and those with Pr, Nd or a noble gas. Eleven electron barriers with those metals, seven of them Cr's, were then 0.77 eV off, or 0.43 without Cr on BN, which was 2.2 eV too low. Three more were stopped unfinished.", "properties": {"electron barrier": {"bar": "missed, with an error in a change of substrate of 0.63 eV, against a bar of 0.40 and 1.31 for predicting no change", "least_change_taken_as_resolved": "0.65 eV"}, "hole barrier": {"bar": "missed, with an error in a change of substrate of 0.80 eV, against a bar of 0.40 and 1.71 for predicting no change", "least_change_taken_as_resolved": "0.8 eV"}}, "failed": {"a barrier's change between two metals on one substrate": "an error of 0.44 eV, against a bar of 0.40 and 0.38 for predicting no change", "work of separation": "an error in a change of 1.04 J/m², against a bar of 0.45 and 0.54 for predicting no change"}}, "known_limit": "Against measurements of liquid metals on crystals with a gap, this method's works of separation did worse than predicting no change. They are those of ideal, clean faces, and can be many times the measured ones, above all on diamond, SiC and nitrides.", "warnings": ["Nothing tests how far the two crystals would react in time, or whether this interface could be grown. Other faces, endings or oxygen contents can give very different values."], "caution": "Some of these results are doubtful; see the notes after them.", "substrate": {"formula": "SnSe", "space_group": "Pnma", "lattice_lengths_A": [11.486, 4.112, 4.608], "face": "(100)", "cells_in_the_ending": 1, "outer_planes_before_relaxing": "Sn, Se at 0.3 Å, Se at 2.7 Å", "on_the_relaxed_bare_face": "each element's outermost atom lies at a depth of 0.0 Å for Sn and 0.3 Å for Se", "hse06_gap_eV": 0.98, "r2scan_rvv10_gap_without_spin_orbit_coupling_eV": 0.84, "spin_orbit_coupling_included": true, "bare_ionisation_energy_eV": 4.73, "bare_electron_affinity_eV": 3.75}, "film": {"formula": "Ti5Si3", "space_group": "P6_3/mcm", "lattice_lengths_A": [7.44, 7.44, 5.104], "face": "(10-10)", "cells_in_the_ending": 1, "outer_planes_before_relaxing": "Ti₂, Ti₂ at 0.5 Å, Si₂ at 0.9 Å, Si₂ at 2.3 Å", "on_the_relaxed_bare_face": "each element's outermost atom lies at a depth of 0.0 Å for Ti and 0.6 Å for Si", "note": "The lattice lengths are the unstrained crystal's, and the bare levels the strained film's.", "bare_work_function_eV": 3.66}, "fit": "3 cells of Ti₅Si₃(10-10) on 6 of SnSe(100), with [1-213] along [001], in 113.7 Å² and 192 atoms; the film is strained by +2.6% and −2.7% in the plane and +0.2% along its normal", "values": {"electron_barrier_eV": -0.17, "hole_barrier_eV": 1.15, "work_of_separation_J_per_m2": 2.29, "shortest_distance_across_A": 2.5, "interface_dipole_eV": 0.08}, "standard_errors": {"electron_barrier_eV": 0.2, "hole_barrier_eV": 0.2, "interface_dipole_eV": 0.2}, "definitions": {"electron_barrier_eV": "The substrate's conduction edge less the Fermi level.", "hole_barrier_eV": "The Fermi level less the substrate's valence edge.", "work_of_separation_J_per_m2": "The energy to part the interface into two relaxed slabs, with the film still strained.", "shortest_distance_across_A": "The shortest distance between an atom of the substrate and one of the film.", "interface_dipole_eV": "How far joining raises the film's levels against the substrate's, from where a common vacuum level puts them.", "standard_errors": "Rough allowances for tied endings, a field in a slab, charge in r²SCAN's bands or a semimetal's gap on the k-mesh. They aren't statistical, and leave out the method's own error."}, "search": ["the learned potential PET-MAD, with D3's dispersion, relaxed 30 placings of 3 pairs of endings, and has a work of separation of 2.42 J/m² for this one", "SnSe ends, before relaxing and in one cell of its face, in Sn, Se at 0.3 Å, Se at 2.7 Å", "Ti₅Si₃ ends, before relaxing and in one cell of its face, in Ti₂, Ti₂ at 0.5 Å, Si₂ at 0.9 Å, Si₂ at 2.3 Å"], "other_endings": ["in the same DFT with Ti₅Si₃ ending in Ti₂Si₂, Ti₂ at 1.6 Å, Ti₂ at 2.1 Å, Si₂ at 2.5 Å, which ranks 0.90 J/m² behind: electron barrier 0.36 eV, hole barrier 0.62 eV, dipole −0.11 eV and work of separation 1.40 J/m², with a bare work function of 4.00 eV for Ti₅Si₃ and Ti–Se nearest across (its joined cell's furthest atom, of Se, moved 2.30 Å; less sure, for a rearranged joined cell and the start of a reaction or of mixing)", "in the same DFT with Ti₅Si₃ ending in Si₂, Ti₂ at 0.4 Å, Ti₂ at 0.9 Å, Ti₂Si₂ at 2.5 Å, which ranks 1.02 J/m² behind: electron barrier 0.16 eV, hole barrier 0.82 eV, dipole +0.75 eV and work of separation 1.26 J/m², with a bare work function of 4.66 eV for Ti₅Si₃ and Ti–Se nearest across (its joined cell's furthest atom, of Sn, moved 2.29 Å; less sure, for a rearranged joined cell and the start of a reaction or of mixing)"], "bonding": "shortest distance across 2.50 Å (Ti–Se, the film's atom first); contacts within 1.17 times their covalent radii and 0.7 Å of both atoms' shortest: Ti–Se 13.2 per nm² at 2.50–2.79 Å, Ti–Sn 15.8 per nm² at 2.63–3.29 Å, Si–Sn 3.5 per nm² at 2.66–2.83 Å", "structure": {"cell_A": [[0.0, 9.216, 0.0], [-12.337, 0.0, 0.0], [0.0, 0.0, 48.0]], "symbols": "Sn Se Se Sn Sn Se Se Sn Sn Se Se Sn Sn Se Se Sn Sn Se Se Sn Sn Se Se Sn Sn Se Se Sn Sn Se Se Sn Sn Se Se Sn Sn Se Se Sn Sn Se Se Sn Sn Se Se Sn Sn Se Se Sn Sn Se Se Sn Sn Se Se Sn Sn Se Se Sn Sn Se Se Sn Sn Se Se Sn Sn Se Se Sn Sn Se Se Sn Sn Se Se Sn Sn Se Se Sn Sn Se Se Sn Sn Se Se Sn Ti Ti Si Si Ti Ti Ti Ti Si Si Si Si Ti Ti Ti Ti Ti Ti Si Si Ti Ti Ti Ti Si Si Si Si Ti Ti Ti Ti Ti Ti Si Si Ti Ti Ti Ti Si Si Si Si Ti Ti Ti Ti Ti Ti Si Si Ti Ti Ti Ti Si Si Si Si Ti Ti Ti Ti Ti Ti Si Si Ti Ti Ti Ti Si Si Si Si Ti Ti Ti Ti Ti Ti Si Si Ti Ti Ti Ti Si Si Si Si Ti Ti Ti Ti", "substrate_atoms": 96, "positions_from_the_learned_potential_A": [[-5.16, 4.13, 7.22], [-7.21, 2.27, 7.53], [-5.16, 4.58, 9.92], [-7.21, 1.81, 10.22], [-5.14, 2.87, 12.98], [-7.2, 0.09, 13.32], [-5.14, 2.39, 15.71], [-7.2, 0.56, 16.04], [-5.14, 4.04, 18.73], [-7.2, 2.22, 19.06], [-5.14, 4.52, 21.45], [-7.2, 1.74, 21.79], [-5.04, 3.14, 24.19], [-7.26, 0.26, 24.9], [-5.45, 2.33, 27.05], [-7.17, 0.26, 27.7], [-5.16, 8.73, 7.22], [-7.21, 6.88, 7.53], [-5.16, 9.18, 9.92], [-7.21, 6.42, 10.22], [-5.14, 7.48, 12.98], [-7.2, 4.7, 13.32], [-5.14, 7.0, 15.71], [-7.2, 5.17, 16.04], [-5.14, 8.65, 18.73], [-7.2, 6.82, 19.06], [-5.14, 9.13, 21.45], [-7.2, 6.35, 21.79], [-5.08, 7.86, 24.29], [-7.16, 4.94, 24.76], [-5.01, 7.27, 27.87], [-6.85, 4.55, 27.39], [-1.04, 4.13, 7.22], [-3.1, 2.27, 7.53], [-1.05, 4.58, 9.92], [-3.1, 1.81, 10.22], [-1.03, 2.87, 12.98], [-3.08, 0.09, 13.32], [-1.03, 2.39, 15.71], [-3.08, 0.56, 16.04], [-1.03, 4.04, 18.73], [-3.08, 2.22, 19.06], [-1.03, 4.52, 21.45], [-3.08, 1.74, 21.79], [-1.0, 3.28, 24.12], [-3.04, 0.35, 24.8], [-0.63, 3.68, 27.77], [-2.94, 0.54, 27.86], [-1.04, 8.73, 7.22], [-3.1, 6.88, 7.53], [-1.05, 9.18, 9.92], [-3.1, 6.42, 10.22], [-1.03, 7.48, 12.98], [-3.08, 4.7, 13.32], [-1.03, 7.0, 15.71], [-3.08, 5.17, 16.04], [-1.03, 8.65, 18.73], [-3.08, 6.82, 19.06], [-1.03, 9.13, 21.45], [-3.08, 6.35, 21.79], [-1.01, 7.85, 24.12], [-3.08, 4.92, 24.67], [-1.68, 7.22, 27.8], [-3.33, 4.47, 27.81], [-9.27, 4.13, 7.22], [-11.32, 2.27, 7.53], [-9.27, 4.58, 9.92], [-11.33, 1.81, 10.22], [-9.25, 2.87, 12.98], [-11.31, 0.09, 13.32], [-9.25, 2.39, 15.71], [-11.31, 0.56, 16.04], [-9.25, 4.04, 18.73], [-11.31, 2.22, 19.06], [-9.25, 4.52, 21.45], [-11.31, 1.74, 21.79], [-9.35, 3.25, 24.26], [-11.31, 0.23, 24.86], [-9.44, 3.56, 27.78], [-11.38, 1.03, 27.89], [-9.27, 8.73, 7.22], [-11.32, 6.88, 7.53], [-9.27, 9.18, 9.92], [-11.33, 6.42, 10.22], [-9.25, 7.48, 12.98], [-11.31, 4.7, 13.32], [-9.25, 7.0, 15.71], [-11.31, 5.17, 16.04], [-9.25, 8.65, 18.73], [-11.31, 6.82, 19.06], [-9.25, 9.13, 21.45], [-11.31, 6.35, 21.79], [-9.3, 7.73, 24.33], [-11.32, 4.98, 24.66], [-8.75, 7.2, 27.49], [-11.34, 6.39, 27.66], [-3.02, 4.7, 40.65], [-11.38, 6.21, 40.65], [-1.73, 6.96, 40.78], [-0.34, 3.95, 40.78], [-0.53, 8.51, 39.16], [-1.53, 2.39, 39.16], [-11.31, 3.91, 38.57], [-1.03, 5.45, 38.66], [-11.09, 6.57, 38.22], [-3.31, 4.33, 38.22], [-1.25, 7.42, 36.84], [-0.81, 3.48, 36.84], [-9.26, 6.99, 36.44], [-11.31, 8.52, 36.45], [-11.85, 5.48, 35.93], [-2.55, 5.43, 35.93], [-1.1, 7.76, 34.31], [-0.95, 3.15, 34.3], [-3.64, 3.8, 34.32], [-10.75, 7.1, 34.31], [-2.53, 5.42, 32.72], [-11.85, 5.48, 32.68], [-1.02, 0.84, 32.24], [-3.06, 2.39, 32.2], [-0.74, 3.48, 31.74], [-1.32, 7.41, 31.77], [-3.31, 4.33, 30.47], [-11.09, 6.56, 30.4], [-11.27, 3.93, 29.81], [-1.05, 5.45, 29.9], [-1.52, 2.29, 29.6], [-0.53, 8.54, 29.62], [-7.13, 7.77, 40.65], [-3.16, 0.07, 40.65], [-5.84, 0.82, 40.78], [-4.45, 7.02, 40.78], [-4.64, 2.37, 39.16], [-5.64, 5.46, 39.16], [-3.09, 6.98, 38.57], [-5.14, 8.52, 38.66], [-2.86, 0.42, 38.22], [-7.42, 7.41, 38.22], [-5.36, 1.28, 36.84], [-4.92, 6.55, 36.84], [-1.03, 0.84, 36.44], [-3.09, 2.38, 36.45], [-3.62, 8.55, 35.93], [-6.66, 8.5, 35.93], [-5.19, 1.65, 34.35], [-5.08, 6.19, 34.33], [-7.78, 6.85, 34.32], [-2.52, 0.98, 34.34], [-6.66, 8.53, 32.79], [-3.63, 8.51, 32.82], [-5.15, 3.91, 32.2], [-7.2, 5.45, 32.2], [-4.91, 6.57, 31.82], [-5.32, 1.26, 31.87], [-7.4, 7.44, 30.49], [-2.88, 0.34, 30.57], [-3.15, 6.97, 29.92], [-5.17, 8.57, 30.03], [-5.66, 5.55, 29.64], [-4.66, 2.3, 29.55], [-11.25, 1.62, 40.65], [-7.27, 3.14, 40.65], [-9.95, 3.89, 40.78], [-8.57, 0.88, 40.78], [-8.76, 5.44, 39.16], [-9.76, 8.53, 39.16], [-7.2, 0.84, 38.57], [-9.26, 2.38, 38.66], [-6.98, 3.49, 38.22], [-11.54, 1.26, 38.22], [-9.48, 4.35, 36.84], [-9.04, 0.41, 36.84], [-5.15, 3.91, 36.44], [-7.2, 5.45, 36.45], [-7.74, 2.41, 35.93], [-10.78, 2.35, 35.93], [-9.34, 4.7, 34.29], [-9.21, 0.04, 34.34], [-11.87, 0.71, 34.33], [-6.64, 4.05, 34.33], [-10.76, 2.4, 32.79], [-7.75, 2.4, 32.77], [-9.26, 6.99, 32.17], [-11.33, 8.5, 32.18], [-9.08, 0.42, 31.85], [-9.5, 4.35, 31.73], [-11.51, 1.33, 30.55], [-6.98, 3.49, 30.43], [-7.2, 0.86, 30.29], [-9.24, 2.32, 29.96], [-9.69, 8.56, 29.54], [-8.68, 5.45, 29.49]], "relaxed_positions_A": [[-5.16, 4.13, 7.22], [-7.21, 2.27, 7.53], [-5.16, 4.58, 9.92], [-7.21, 1.81, 10.22], [-5.14, 2.87, 12.98], [-7.2, 0.09, 13.32], [-5.14, 2.39, 15.71], [-7.2, 0.56, 16.04], [-5.14, 4.04, 18.73], [-7.2, 2.22, 19.06], [-5.14, 4.52, 21.45], [-7.2, 1.74, 21.79], [-5.07, 3.07, 24.23], [-7.28, 0.13, 24.93], [-5.57, 2.32, 26.92], [-7.22, 0.31, 27.73], [-5.16, 8.73, 7.22], [-7.21, 6.88, 7.53], [-5.16, 9.18, 9.92], [-7.21, 6.42, 10.22], [-5.14, 7.48, 12.98], [-7.2, 4.7, 13.32], [-5.14, 7.0, 15.71], [-7.2, 5.17, 16.04], [-5.14, 8.65, 18.73], [-7.2, 6.82, 19.06], [-5.14, 9.13, 21.45], [-7.2, 6.35, 21.79], [-5.09, 7.75, 24.44], [-7.18, 4.9, 24.75], [-4.97, 7.23, 27.76], [-6.83, 4.57, 27.37], [-1.04, 4.13, 7.22], [-3.1, 2.27, 7.53], [-1.05, 4.58, 9.92], [-3.1, 1.81, 10.22], [-1.03, 2.87, 12.98], [-3.08, 0.09, 13.32], [-1.03, 2.39, 15.71], [-3.08, 0.56, 16.04], [-1.03, 4.04, 18.73], [-3.08, 2.22, 19.06], [-1.03, 4.52, 21.45], [-3.08, 1.74, 21.79], [-1.03, 3.21, 24.12], [-3.08, 0.3, 24.89], [-0.56, 3.81, 27.75], [-2.96, 0.59, 27.87], [-1.04, 8.73, 7.22], [-3.1, 6.88, 7.53], [-1.05, 9.18, 9.92], [-3.1, 6.42, 10.22], [-1.03, 7.48, 12.98], [-3.08, 4.7, 13.32], [-1.03, 7.0, 15.71], [-3.08, 5.17, 16.04], [-1.03, 8.65, 18.73], [-3.08, 6.82, 19.06], [-1.03, 9.13, 21.45], [-3.08, 6.35, 21.79], [-1.06, 7.82, 24.15], [-3.1, 4.83, 24.79], [-1.71, 7.15, 27.75], [-3.33, 4.33, 27.82], [-9.27, 4.13, 7.22], [-11.32, 2.27, 7.53], [-9.27, 4.58, 9.92], [-11.33, 1.81, 10.22], [-9.25, 2.87, 12.98], [-11.31, 0.09, 13.32], [-9.25, 2.39, 15.71], [-11.31, 0.56, 16.04], [-9.25, 4.04, 18.73], [-11.31, 2.22, 19.06], [-9.25, 4.52, 21.45], [-11.31, 1.74, 21.79], [-9.4, 3.17, 24.52], [-11.34, 0.14, 24.88], [-9.46, 3.63, 27.7], [-11.36, 0.98, 27.81], [-9.27, 8.73, 7.22], [-11.32, 6.88, 7.53], [-9.27, 9.18, 9.92], [-11.33, 6.42, 10.22], [-9.25, 7.48, 12.98], [-11.31, 4.7, 13.32], [-9.25, 7.0, 15.71], [-11.31, 5.17, 16.04], [-9.25, 8.65, 18.73], [-11.31, 6.82, 19.06], [-9.25, 9.13, 21.45], [-11.31, 6.35, 21.79], [-9.3, 7.56, 24.52], [-11.37, 4.92, 24.58], [-8.65, 7.21, 27.42], [-11.36, 6.7, 27.55], [-3.0, 4.7, 40.66], [-11.36, 6.21, 40.66], [-1.7, 6.96, 40.79], [-0.32, 3.95, 40.79], [-0.51, 8.51, 39.17], [-1.51, 2.39, 39.17], [-11.29, 3.91, 38.58], [-1.01, 5.45, 38.67], [-11.07, 6.57, 38.23], [-3.29, 4.33, 38.23], [-1.23, 7.42, 36.85], [-0.79, 3.48, 36.85], [-9.24, 6.99, 36.45], [-11.29, 8.52, 36.46], [-11.83, 5.48, 35.94], [-2.53, 5.43, 35.94], [-1.07, 7.76, 34.3], [-0.94, 3.15, 34.29], [-3.63, 3.8, 34.32], [-10.73, 7.1, 34.31], [-2.53, 5.44, 32.72], [-11.84, 5.48, 32.68], [-1.0, 0.85, 32.21], [-3.04, 2.39, 32.2], [-0.73, 3.49, 31.73], [-1.32, 7.43, 31.75], [-3.24, 4.33, 30.48], [-11.09, 6.54, 30.36], [-11.25, 3.92, 29.77], [-1.04, 5.46, 29.85], [-1.48, 2.33, 29.54], [-0.57, 8.55, 29.57], [-7.11, 7.77, 40.66], [-3.13, 0.07, 40.66], [-5.82, 0.82, 40.79], [-4.43, 7.02, 40.79], [-4.62, 2.37, 39.17], [-5.62, 5.46, 39.17], [-3.07, 6.99, 38.58], [-5.12, 8.52, 38.67], [-2.84, 0.42, 38.23], [-7.4, 7.41, 38.23], [-5.34, 1.28, 36.85], [-4.9, 6.55, 36.85], [-1.01, 0.84, 36.45], [-3.07, 2.38, 36.46], [-3.6, 8.55, 35.94], [-6.64, 8.5, 35.94], [-5.15, 1.64, 34.34], [-5.07, 6.2, 34.31], [-7.76, 6.86, 34.31], [-2.49, 0.98, 34.34], [-6.66, 8.55, 32.76], [-3.62, 8.52, 32.8], [-5.12, 3.92, 32.16], [-7.19, 5.44, 32.17], [-4.92, 6.61, 31.79], [-5.28, 1.27, 31.84], [-7.33, 7.42, 30.45], [-2.87, 0.36, 30.55], [-3.14, 6.98, 29.85], [-5.14, 8.6, 29.87], [-5.57, 5.52, 29.59], [-4.64, 2.32, 29.52], [-11.22, 1.62, 40.66], [-7.25, 3.14, 40.66], [-9.93, 3.89, 40.79], [-8.54, 0.88, 40.79], [-8.73, 5.44, 39.17], [-9.73, 8.53, 39.17], [-7.18, 0.84, 38.58], [-9.23, 2.38, 38.67], [-6.95, 3.5, 38.23], [-11.51, 1.26, 38.23], [-9.45, 4.35, 36.85], [-9.01, 0.41, 36.85], [-5.12, 3.91, 36.45], [-7.18, 5.45, 36.46], [-7.71, 2.41, 35.94], [-10.75, 2.35, 35.94], [-9.31, 4.7, 34.28], [-9.21, 0.05, 34.33], [-11.86, 0.71, 34.33], [-6.61, 4.05, 34.32], [-10.75, 2.39, 32.75], [-7.72, 2.39, 32.74], [-9.24, 6.99, 32.13], [-11.33, 8.49, 32.16], [-9.09, 0.43, 31.83], [-9.47, 4.33, 31.7], [-11.49, 1.31, 30.48], [-6.99, 3.49, 30.4], [-7.18, 0.85, 30.31], [-9.21, 2.29, 29.83], [-9.69, 8.55, 29.51], [-8.69, 5.45, 29.45]], "largest_force_eV_per_A": 0.071}, "notes_on_the_results": {"warnings": ["The Fermi level has reached r²SCAN's own conduction band, whose carriers hold it back, so the barriers are less sure. The edges are read just behind the relaxed atoms.", "A negative barrier's size isn't reliable, since the edges were corrected after the charge had settled, and the k-mesh misses the band's extremum. It means that there is little or no barrier, and that the other is about the gap.", "The joined cell has rearranged, moving an atom of Se in SnSe by 1.6 Å, and another search could end elsewhere."]}, "run_times": ["structure search with the learned potential PET-MAD and D3 (192 atoms): 445 s on 16 vCPUs (AMD EPYC).", "r²SCAN+rVV10 potentials and edges of a bulk crystal in our DFT code (8 atoms): 18 s on 16 vCPUs (AMD EPYC).", "HSE06 band edges of a bulk crystal in our DFT code (8 atoms): 15 s on 16 vCPUs (AMD EPYC).", "r²SCAN+rVV10 relaxation of a slab in our DFT code, 7 runs (96 to 192 atoms): 66 to 1,184 s each on 16 vCPUs (AMD EPYC, Intel Xeon).", "r²SCAN+rVV10 single point of a slab in our DFT code, 3 runs (192 atoms): 361 to 454 s each on 60 vCPUs (Intel Xeon).", "r²SCAN+rVV10 single point of a slab in our DFT code, 4 runs (96 atoms): 112 to 251 s each on 16 vCPUs (AMD EPYC, Intel Xeon)."]}